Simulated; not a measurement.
{"formula": "Cs3CmSb2O6", "space_group": "P-3m1", "property": "altermagnetism and spin splitting", "method": {"name": "r²SCAN", "program": "dft", "known_error": "Its classing of a given order agreed with a second analysis for all 137 antiferromagnets in our tests, so it is as sure as the calculated order and structure."}, "notes": ["These values belong to the calculated collinear order, which may well not be the real one, and another order would have others.", "The values leave out spin–orbit coupling.", "The remaining notes are on the crystal's structure and ground state.", "Nearly all the compounds of Cm from which the hull is built are copies of like elements' compounds, so a missing competing phase is likelier than usual.", "The gap in r²SCAN is typically 20 to 30% too narrow, by our tests.", "With spin–orbit coupling a gap in r²SCAN is usually too narrow, so it needn't be nearer the real one than the gap without.", "r²SCAN can choose the wrong magnetic order, or give one to a crystal that really has none."], "structure": {"cell": {"a": 6.336, "c": 7.919}, "sites": [["Cs", "1a", 0, 0, 0], ["Cs", "2d", "1/3", "2/3", 0.3294], ["Cm", "1b", 0, 0, 0.5], ["Sb", "2d", "1/3", "2/3", 0.7863], ["O", "6i", 0.1762, 0.8238, 0.6727]], "relaxed_in": "r²SCAN", "starting_structure": "a guess, made by putting other elements into another crystal's structure, with its cell estimated from like compounds, by learned potentials and a fit to DFT's volumes"}, "values": {"is_altermagnet": false, "largest_spin_moment_within_a_sphere_μB": 6.43}, "ground_state": {"method": "r²SCAN", "program": "dft", "energy_above_hull_meV_per_atom": 0, "magnetic_order": "antiferromagnetic"}, "notes_on_the_results": {"notes": ["In the calculated order, spins are opposed in 2/3 of the Cm–Cm pairs at 6.34 Å and in all at 7.92 Å. The real crystal's pattern can be another.", "It isn't an altermagnet, since a translation takes one spin's atoms to the other's, which makes the two spins' bands the same at every k-point. None of the orders that were searched is one."]}}